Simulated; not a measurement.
{"material": "Fm-3m Th(100) on I-42m Zr₃GeO₈(001)", "family": "metals on semiconductors and insulators", "design": {"substrate": "Zr3GeO8", "film": "Th", "fit": 1}, "method": "One abrupt interface between two stoichiometric slabs in vacuum, at 0 K, with the film strained to the substrate. Indices are on the axes of each space group's standard setting. Each crystal was relaxed beforehand in r²SCAN+rVV10 in VASP. The learned potential PET-MAD ranked its faces and endings, and with D3 chose the arrangement, and but for magnetic metals and some other magnets set the film's thinning and inner displacements and each slab's far face, which DFT holds as they are. r²SCAN+rVV10 in our DFT code (PAW, 480 eV, dipole correction) relaxed up to 6 Å on each side of the interface, and the same atoms of each slab alone, for up to three pairs of endings. The values are those of the pair with the highest work of separation less the cost of its two cuts, which is the potential's less what the bare slabs gain in DFT. Band edges are those of the unstrained bulk crystals in HSE06, plus any spin–orbit shift from r²SCAN in VASP, lined up by the atoms' potentials in each slab's middle, and followed to the interface along any field there.", "check_against_measurements": {"summary": "The barriers were compared with published measurements on 249 pairs, whatever face was measured and with a pair's two barriers related by its measured gap, and were 0.45 eV off for electrons and 0.53 for holes (root mean square), with the largest misses on wide gaps. Their differences between two substrates under one metal beat predicting none, though for electrons only narrowly without the gaps of over 5 eV, but those between two metals on one substrate didn't: they were 0.44 eV off against 0.38, though 70% of those measured at 0.2 eV or more had the right sign. The works were compared with those of 62 pairs, mostly from liquid drops on ceramics or glass and then raised by 28% (the median by which the solid metals' calculated surface energies exceed their liquids' measured surface tensions), and were 0.76 J/m² too high on average, most of all on nitrides, SiC and diamond, and their differences were worse than predicting none (1.04 against 0.54 J/m²). The dipole is unchecked. Where two metals' barriers were calculated to differ by 0.65 eV or more, the measured difference was typically a third of that, so a ranking of metals is the calculation's, and may not hold in real contacts. The 25 electron barriers that were calculated at 0.6 eV or less, with 1.5 eV or more for holes, were 0.5 eV too low on average. About a fifth of the library was added after this comparison: most of its magnets, ordered alloys and semimetals, every crystal of over 24 atoms, and those with Pr, Nd or a noble gas. Eleven electron barriers with those metals, seven of them Cr's, were then 0.77 eV off, or 0.43 without Cr on BN, which was 2.2 eV too low. Three more were stopped unfinished.", "properties": {"electron barrier": {"bar": "missed, with an error in a change of substrate of 0.63 eV, against a bar of 0.40 and 1.31 for predicting no change", "least_change_taken_as_resolved": "0.65 eV"}, "hole barrier": {"bar": "missed, with an error in a change of substrate of 0.80 eV, against a bar of 0.40 and 1.71 for predicting no change", "least_change_taken_as_resolved": "0.8 eV"}}, "failed": {"a barrier's change between two metals on one substrate": "an error of 0.44 eV, against a bar of 0.40 and 0.38 for predicting no change", "work of separation": "an error in a change of 1.04 J/m², against a bar of 0.45 and 0.54 for predicting no change"}}, "known_limit": "Against measurements of liquid metals on crystals with a gap, this method's works of separation did worse than predicting no change. They are those of ideal, clean faces, and can be many times the measured ones, above all on diamond, SiC and nitrides. Our DFT code often warns that a k-mesh, which is shifted off Γ, lacks the crystal's symmetry. For 107 bulk crystals with that warning, the HSE06 gaps were within 0.1 eV of VASP's. Its effect on the slabs is untested.", "warnings": ["Nothing tests how far the two crystals would react in time, or whether this interface could be grown. Other faces, endings or oxygen contents can give very different values."], "caution": "Some of these results are doubtful; see the notes after them.", "substrate": {"formula": "Zr3GeO8", "space_group": "I-42m", "lattice_lengths_A": [5.009, 5.009, 10.454], "face": "(001)", "cells_in_the_ending": 1, "outer_planes_before_relaxing": "O₂, ZrGe at 0.9 Å, O₂ at 1.9 Å, O₂ at 2.6 Å", "on_the_relaxed_bare_face": "each element's outermost atom lies at a depth of 0.0 Å for O, 0.7 Å for Ge and 0.9 Å for Zr", "hse06_gap_eV": 5.72, "r2scan_rvv10_gap_without_spin_orbit_coupling_eV": 4.58, "spin_orbit_coupling_included": true, "bare_ionisation_energy_eV": 8.66, "bare_electron_affinity_eV": 2.94}, "film": {"formula": "Th", "space_group": "Fm-3m", "lattice_lengths_A": [5.022, 5.022, 5.022], "face": "(100)", "cells_in_the_ending": 1, "outer_planes_before_relaxing": "Th, Th at 2.5 Å", "note": "The lattice lengths are the unstrained crystal's, and the bare levels the strained film's.", "bare_work_function_eV": 3.57}, "fit": "2 cells of Th(100) on 1 of Zr₃GeO₈(001), with [010] along [100], in 25.1 Å² and 58 atoms; the film is strained by −0.3% and −0.3% in the plane and +1.0% along its normal", "values": {"electron_barrier_eV": 1.55, "hole_barrier_eV": 4.16, "work_of_separation_J_per_m2": 3.5, "shortest_distance_across_A": 2.37, "interface_dipole_eV": -0.93}, "standard_errors": {}, "definitions": {"electron_barrier_eV": "The substrate's conduction edge less the Fermi level.", "hole_barrier_eV": "The Fermi level less the substrate's valence edge.", "work_of_separation_J_per_m2": "The energy to part the interface into two relaxed slabs, with the film still strained.", "shortest_distance_across_A": "The shortest distance between an atom of the substrate and one of the film.", "interface_dipole_eV": "How far joining raises the film's levels against the substrate's, from where a common vacuum level puts them."}, "search": ["the learned potential PET-MAD, with D3's dispersion, relaxed 32 placings of 2 pairs of endings, and has a work of separation of 3.60 J/m² for this one", "Zr₃GeO₈ ends, before relaxing and in one cell of its face, in O₂, ZrGe at 0.9 Å, O₂ at 1.9 Å, O₂ at 2.6 Å"], "other_endings": ["in the same DFT with Zr₃GeO₈ ending in O₂, Zr₂ at 1.0 Å, O₂ at 1.9 Å, O₂ at 2.6 Å, which ranks 0.95 J/m² behind: electron barrier 1.02 eV, hole barrier 4.70 eV, dipole −0.56 eV and work of separation 2.55 J/m², with a bare ionisation energy of 8.82 eV for Zr₃GeO₈ and Th–O nearest across (its joined cell's furthest atom, of O, moved 0.34 Å)"], "bonding": "shortest distance across 2.37 Å (Th–O, the film's atom first); contacts within 1.17 times their covalent radii and 0.7 Å of both atoms' shortest: Th–O 27.9 per nm² at 2.37–2.75 Å", "structure": {"cell_A": [[5.009, 0.0, 0.0], [0.0, 5.009, 0.0], [0.0, 0.0, 44.8]], "symbols": "O O Zr Zr O O O O Zr Ge O O O O Zr Zr O O O O Zr Ge O O O O Zr Zr O O O O Zr Ge O O O O Zr Zr O O O O Zr Ge O O Th Th Th Th Th Th Th Th Th Th", "substrate_atoms": 48, "positions_from_the_learned_potential_A": [[1.16, 1.18, 6.63], [3.84, 3.85, 6.63], [5.0, 2.51, 7.59], [2.5, 0.01, 7.59], [3.5, 1.51, 8.48], [1.5, 3.51, 8.48], [1.07, 1.08, 9.3], [3.94, 3.93, 9.3], [2.5, 2.51, 10.19], [5.01, 0.0, 10.21], [1.08, 3.93, 11.13], [3.93, 1.08, 11.13], [3.49, 3.49, 11.87], [1.52, 1.52, 11.87], [2.5, 0.0, 12.82], [0.0, 2.5, 12.82], [0.99, 4.02, 13.77], [4.02, 0.99, 13.77], [3.57, 3.57, 14.5], [1.44, 1.44, 14.5], [0.0, 0.0, 15.44], [2.5, 2.5, 15.44], [3.57, 1.44, 16.37], [1.44, 3.57, 16.37], [0.99, 0.99, 17.1], [4.02, 4.02, 17.1], [0.0, 2.5, 18.05], [2.5, 0.0, 18.05], [3.49, 1.52, 19.0], [1.52, 3.49, 19.0], [1.07, 1.07, 19.73], [3.94, 3.94, 19.73], [2.5, 2.5, 20.66], [0.0, 0.0, 20.66], [1.01, 3.87, 21.57], [4.02, 1.11, 21.66], [3.48, 3.56, 22.3], [1.63, 1.5, 22.47], [2.71, 0.07, 23.4], [0.03, 2.6, 23.16], [1.23, 3.9, 24.17], [4.36, 0.98, 24.27], [3.83, 3.53, 24.89], [1.93, 1.1, 25.45], [0.33, 4.84, 25.77], [3.22, 2.33, 26.23], [0.36, 0.13, 28.14], [1.72, 3.51, 26.74], [2.93, 0.0, 38.17], [2.94, 2.5, 35.84], [2.94, 5.0, 33.47], [2.94, 2.51, 30.99], [2.9, 4.95, 28.29], [0.43, 2.51, 38.17], [0.44, 5.01, 35.84], [0.44, 2.5, 33.47], [0.44, 5.01, 30.98], [0.4, 2.51, 28.39]], "relaxed_positions_A": [[1.16, 1.18, 6.63], [3.84, 3.85, 6.63], [5.0, 2.51, 7.59], [2.5, 0.01, 7.59], [3.5, 1.51, 8.48], [1.5, 3.51, 8.48], [1.07, 1.08, 9.3], [3.94, 3.93, 9.3], [2.5, 2.51, 10.19], [5.01, 0.0, 10.21], [1.08, 3.93, 11.13], [3.93, 1.08, 11.13], [3.49, 3.49, 11.87], [1.52, 1.52, 11.87], [2.5, 0.0, 12.82], [0.0, 2.5, 12.82], [0.99, 4.02, 13.77], [4.02, 0.99, 13.77], [3.57, 3.57, 14.5], [1.44, 1.44, 14.5], [0.0, 0.0, 15.44], [2.5, 2.5, 15.44], [3.57, 1.44, 16.37], [1.44, 3.57, 16.37], [0.99, 0.99, 17.1], [4.02, 4.02, 17.1], [0.0, 2.5, 18.05], [2.5, 0.0, 18.05], [3.49, 1.52, 19.0], [1.52, 3.49, 19.0], [1.07, 1.07, 19.73], [3.94, 3.94, 19.73], [2.5, 2.5, 20.66], [0.0, 0.0, 20.66], [1.01, 3.86, 21.55], [4.02, 1.13, 21.6], [3.49, 3.57, 22.28], [1.64, 1.5, 22.44], [2.69, 0.06, 23.42], [0.02, 2.59, 23.16], [1.22, 3.88, 24.16], [4.38, 0.93, 24.22], [3.82, 3.47, 24.86], [1.93, 1.09, 25.44], [0.31, 4.82, 25.77], [3.19, 2.38, 26.25], [0.41, 0.1, 28.19], [1.69, 3.47, 26.72], [2.91, -0.04, 38.15], [2.92, 2.46, 35.82], [2.92, 4.96, 33.45], [2.93, 2.45, 30.96], [2.91, 4.92, 28.34], [0.41, 2.46, 38.15], [0.42, 4.96, 35.82], [0.42, 2.45, 33.45], [0.44, 4.98, 30.94], [0.36, 2.49, 28.41]], "largest_force_eV_per_A": 0.046}, "notes_on_the_results": {"warnings": ["The joined cell has rearranged, moving an atom of O in Zr₃GeO₈ by 2.7 Å, and another search could end elsewhere.", "The crystals have begun to react or mix, and the values include that. These atoms have lost at least half of their shortest bonds to their own crystal, and are bonded to the other: 1 O of Zr₃GeO₈ (from Ge to Th)."]}, "run_times": ["structure search with the learned potential PET-MAD and D3 (58 atoms): 235 s on 16 vCPUs (AMD EPYC).", "r²SCAN+rVV10 potentials and edges of a bulk crystal in our DFT code (12 atoms): 9 s on 16 vCPUs (Intel Xeon).", "HSE06 band edges of a bulk crystal in our DFT code (12 atoms): 13 s on 16 vCPUs (AMD EPYC).", "r²SCAN+rVV10 relaxation of a slab in our DFT code (58 atoms): 637 s on 16 vCPUs (AMD EPYC).", "r²SCAN+rVV10 single point of a slab in our DFT code, 3 runs (48 to 58 atoms): 28 to 96 s each on 16 vCPUs (AMD EPYC, Intel Xeon).", "r²SCAN+rVV10 relaxation of a slab in our DFT code, 2 runs (48 atoms): 31 to 32 s each on 16 vCPUs (AMD EPYC).", "r²SCAN+rVV10 relaxation of a slab in our DFT code, 2 runs (10 to 58 atoms): 61 to 669 s each on 16 vCPUs (AMD EPYC).", "r²SCAN+rVV10 single point of a slab in our DFT code, 2 runs (10 to 58 atoms): 20 to 210 s each on 16 vCPUs (AMD EPYC)."]}